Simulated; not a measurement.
{"formula": "SrSb2O4", "space_group": "C2/m", "property": "dielectric response", "method": {"name": "r²SCAN perturbation theory for the field, and r²SCAN+rVV10 finite displacements for the vibrations, at 0 K", "program": "dft", "known_error": "In our tests against measurements, in r²SCAN, electronic permittivities of main-group and closed-shell compounds were typically 4% too high (65 crystals), and static ones under 20 were 4% off (85, mostly measured at room temperature)."}, "notes": ["The indices and the reflectance, at normal incidence, hold well below the gap and above the vibrations, and the polarisability is by Clausius and Mossotti's relation. A single permittivity is a mean over directions, and the single index and the reflectance follow from the mean electronic permittivity. The principal indices are listed lowest first, and the birefringence is their spread.", "Tensors have x along a and y in the plane of a and b, and a Born tensor is that of the atom at its site's listed position, with a row for each direction of the field. An element's sites are numbered in the structure's order.", "The listed frequencies are harmonic, at Γ and transverse, with each degenerate set given once. Stability away from Γ wasn't calculated.", "The values leave out spin–orbit coupling.", "The remaining notes are on the crystal's structure and ground state.", "The gap in r²SCAN+rVV10 is typically 20 to 30% too narrow, by our tests."], "caution": "The crystal's structure or ground state is in some doubt; see the notes after the results.", "values": {"static_permittivity": 15.8, "electronic_permittivity": 4.03, "ionic_permittivity": 11.8, "refractive_index": 2.01, "principal_refractive_indices": [1.916, 1.957, 2.143], "birefringence": 0.227, "reflectance_below_the_gap": 0.112, "electronic_polarisability_Å3_per_formula_unit": 15.1, "static_permittivity_tensor": [[6.77, 0, -0.07], [0, 33.8, 0], [-0.07, 0, 6.88]], "electronic_permittivity_tensor": [[3.68, 0, 0.03], [0, 4.59, 0], [0.03, 0, 3.82]], "born_charges_e": [{"site": "Sr", "mean": 2.55, "tensor": [[2.72, 0, 0.2], [0, 2.5, 0], [0.11, 0, 2.43]]}, {"site": "Sb1", "mean": 3.14, "tensor": [[2.41, 0, -0.04], [0, 4.6, 0], [-0.06, 0, 2.42]]}, {"site": "Sb2", "mean": 3.2, "tensor": [[2.35, 0, 0.14], [0, 4.54, 0], [0.18, 0, 2.7]]}, {"site": "O1", "mean": -2.47, "tensor": [[-1.17, 0, 0.37], [0, -4.18, 0], [0.12, 0, -2.08]]}, {"site": "O2", "mean": -1.91, "tensor": [[-2.82, 0, -0.27], [0, -1.56, 0], [0.36, 0, -1.35]]}, {"site": "O3", "mean": -2.01, "tensor": [[-2.6, 0, -0.37], [0, -1.61, 0], [-0.95, 0, -1.84]]}, {"site": "O4", "mean": -2.49, "tensor": [[-0.9, 0, -0.03], [0, -4.28, 0], [0.23, 0, -2.29]]}], "infrared_active_frequencies_cm-1": [74, 104, 106, 131, 158, 198, 200, 215, 257, 277, 299, 308, 386, 532, 544, 577, 673, 685], "permittivity_that_each_adds": [0.08, 0.09, 0.06, 0.11, 0.47, 0.05, 9.52, 0.03, 0.1, 0.39, 0.0, 0.05, 0.13, 0.38, 0.02, 0.0, 0.26, 0.02], "other_optical_frequencies_cm-1": [38, 61, 87, 94, 97, 128, 137, 179, 190, 202, 221, 231, 291, 304, 316, 377, 520, 548, 577, 668, 748], "highest_polar_longitudinal_frequency_cm-1": 752}, "structure": {"cell": {"a": 19.33, "b": 4.161, "c": 6.302, "beta": 97.08}, "sites": [["Sr", "4i", 0.2437, 0, 0.2526], ["Sb", "4i", 0.0947, 0, 0.8582], ["Sb", "4i", 0.413, 0, 0.7183], ["O", "4i", 0.0986, 0, 0.1835], ["O", "4i", 0.1937, 0, 0.8608], ["O", "4i", 0.3163, 0, 0.605], ["O", "4i", 0.4044, 0, 0.0376]], "relaxed_in": "r²SCAN+rVV10", "starting_structure": "a guess, made by putting other elements into another crystal's structure, and relaxing or resizing it with learned potentials"}, "ground_state": {"method": "r²SCAN+rVV10", "program": "dft", "energy_above_hull_meV_per_atom": 6, "magnetic_order": "none"}, "notes_on_the_results": {"notes": ["Light that passes straight through the layers has indices of 1.953 and 2.143, which differ by 0.190.", "For a field straight across the layers the static permittivity is 6.75. Of the 11.8 that the ions add to the mean permittivity, 9.52 comes from the vibration at 200 cm⁻¹ (kinetic energy 86% O). The lowest vibration that adds 0.1 or more is at 131 cm⁻¹ (61% Sb, 29% Sr and 10% O), and adds 0.11. The polar vibrations' mean frequency, weighted by what each adds and taken over inverse squares, is 201 cm⁻¹. That leaves out those under 104 cm⁻¹, which together add only 0.08.", "The lowest optical vibration's kinetic energy is 83% Sb and 14% O, and the highest one's 91% O.", "The structure's symmetry forbids piezoelectricity.", "The remaining notes are on the crystal's structure and ground state.", "Learned potentials relaxed some other structures of this formula and put them higher, and DFT didn't calculate them, so one may still be lower."]}, "run_times": {"this_property": ["r²SCAN+rVV10 finite-difference Γ-point phonons with their ground state (14 atoms, 36 k-points): 2.6 min on 16 vCPUs (Intel Xeon).", "r²SCAN DFPT permittivity and Born charges with their ground state (14 atoms, 36 k-points, further k-points of its own for the field's response): 19 s on 16 vCPUs (AMD EPYC).", "Together these used 46 vCPU-minutes."]}}